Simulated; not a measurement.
{"step": "CH3CHCH2* → CH2CHCH2* + H*", "face": "MnP-type RhSi(011)", "method": "r²SCAN+rVV10 single points in two plane-wave PAW programs, our DFT code and VASP 6.6.1 (at 600 eV, mostly on its GW or hard potentials, with real-space projectors and from a rough start in RPBE), on a saddle and the minima on its two sides, as rev-vdW-DF2 made them from a learned potential's path. They share the slab of 96 atoms, the k-mesh and the smearing. Both values are without spin, so that they can be compared. rev-vdW-DF2 found no moment at the saddle, though r²SCAN may have a lower, magnetic state. The minima needn't be the lowest states of the reactants and products, and a star marks what is adsorbed. This tests the programs, and says nothing of the functional's own error.", "bonded": {"before": "no bond to the slab", "top": "C to 1 Si; H to 1 Rh", "after": "C to 1 Si; H to 2 Rh"}, "top_above_the_minimum_before_it_eV": {"our DFT code": 0.217, "VASP": 0.205, "difference": "0.012 eV, 5.7% of their mean size"}, "top_above_the_minimum_after_it_eV": {"our DFT code": 0.396, "VASP": 0.395, "difference": "0.001 eV, 0.3% of their mean size"}, "run_times": ["r²SCAN+rVV10 single point on a slab in our DFT code, with a search for lower electronic states, 3 runs (105 atoms): 163 to 445 s each on 16 vCPUs (AMD EPYC, Intel Xeon)."]}